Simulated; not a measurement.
{"formula": "YPtGeSi", "space_group": "Cmcm", "property": "Bader charges", "method": {"name": "r²SCAN, with Bader's analysis of the density", "program": "our DFT code", "known_error": "In our tests on over 100 crystals, our DFT code's and VASP's mean charges of an element differed by 0.01 e in the median, and by about 0.3 e at most, in perchlorates, where our DFT code's match a calculation with all the electrons."}, "notes": ["A Bader charge is not an oxidation state: in a salt it's usually smaller, and in an alloy it also counts how the atoms share the space.", "Our own script averages the atoms' charges, and gives any maximum of the density on a bond between two like atoms of a non-metal or metalloid to those atoms.", "Electrons between the atoms, as in an electride, count as an atom's unless the density has a maximum there.", "The values leave out spin–orbit coupling."], "structure": {"cell": {"a": 4.135, "b": 17.066, "c": 4.261}, "sites": [["Y", "4c", 0, 0.1074, 0.25], ["Pt", "4c", 0, 0.3201, 0.25], ["Ge", "4c", 0, 0.4638, 0.25], ["Si", "4c", 0, 0.7479, 0.25]], "relaxed_in": "r²SCAN", "starting_structure": "a guess, made by putting other elements into another crystal's structure, and relaxing or resizing it with learned potentials"}, "values": {"mean_charges_e": {"Y": 1.76, "Pt": -2.21, "Ge": -0.68, "Si": 1.13}, "mean_basin_volumes_Å3": {"Y": 15.8, "Pt": 25.4, "Ge": 22.9, "Si": 11.1}}, "ground_state": {"method": "r²SCAN", "program": "our DFT code", "energy_above_hull_meV_per_atom": 0, "magnetic_order": "none"}, "run_times": {"this_property": ["Our DFT code, r²SCAN single point with Bader charges (8 atoms, 576 k-points): 26 s on 4 vCPUs (AMD EPYC)."]}}